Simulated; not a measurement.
{"formula": "Ta4WSe10", "space_group": "Cm", "property": "plasma frequency and Fermi velocity", "method": {"name": "r²SCAN+rVV10", "program": "The DFT code and BoltzTraP2 26.3.1", "known_error": "In our tests on 28 metals, its plasma frequencies missed the measured ones by 13% in the median and were mostly too high, most of all in the magnets Fe and FeSn, at 1.7 and 2.6 times the measured."}, "notes": ["BoltzTraP2 interpolated the bands from 1472 irreducible k-points. The sums over the Fermi surface are at 300 K, without spin–orbit coupling. The plasma frequency is Drude's, unscreened. All electrons are taken to have one mean free path λ, which isn't calculated. Correlations that make electrons heavier are left out.", "These are the figures of the magnetic order that is given, and can change much with that order.", "The remaining notes are on the crystal's structure and ground state.", "The magnetic orders were compared without spin–orbit coupling, which is strong on Ta, and can change which is lowest.", "r²SCAN+rVV10 can give a metal moments that are too large, or that the real one lacks, and can choose the wrong order."], "caution": "Some of these results are doubtful; see the notes after them.", "structure": {"cell": {"a": 18.923, "b": 3.423, "c": 10.227, "beta": 97.46}, "sites": [["Ta", "2a", 0, 0, 0], ["Ta", "2a", 0.1912, 0, 0.6185], ["Ta", "2a", 0.3978, 0, 0.2054], ["Ta", "2a", 0.7967, 0, 0.4088], ["W", "2a", 0.5978, 0, 0.8043], ["Se", "2a", 0.0581, 0, 0.623], ["Se", "2a", 0.1974, 0, 0.8665], ["Se", "2a", 0.2617, 0, 0.2209], ["Se", "2a", 0.3994, 0, 0.4601], ["Se", "2a", 0.4632, 0, 0.8158], ["Se", "2a", 0.6007, 0, 0.0556], ["Se", "2a", 0.6618, 0, 0.4254], ["Se", "2a", 0.7964, 0, 0.6604], ["Se", "2a", 0.8632, 0, 0.0173], ["Se", "2a", 1.0004, 0, 0.2559]], "relaxed_in": "r²SCAN+rVV10", "starting_structure": "a guess, made by putting other elements into another crystal's structure, and relaxing or resizing it with learned potentials"}, "values": {"plasma_frequency_eV": 1.22, "rms_fermi_velocity_1e5_m_per_s": 2.66, "resistivity_times_mean_free_path_1e-16_ohm_m2": 97.8, "lowest_plasma_frequency_eV": 1.08, "highest_plasma_frequency_eV": 1.38, "resistivity_times_mean_free_path_along_best_axis_1e-16_ohm_m2": 84.8, "resistivity_times_mean_free_path_along_worst_axis_1e-16_ohm_m2": 139, "spin_polarisation_of_current_percent": 61}, "ground_state": {"method": "r²SCAN+rVV10", "program": "dft", "energy_above_hull_meV_per_atom": 1, "magnetic_order": "ferromagnetic", "kind_of_order_is_decided_in_this_method": false}, "notes_on_the_results": {"notes": ["The plasma frequency is 1.38 eV at 14° from [10−1], 1.19 along b and 1.08 at 20° from [101], with a root mean square of 1.22.", "The resistivity times λ is 84.8 × 10⁻¹⁶ Ω m² along b, 85.3 at 15° from [10−1] and 139 at 19° from [101], with a harmonic mean of 97.8.", "The mean plasma frequency is 1.10 eV for the majority spin and 0.54 eV for the minority spin, which add in squares. In these sums the two spins have 0.11 and 0.07 states per eV and atom, with root-mean-square velocities of 3.03 and 1.92 × 10⁵ m/s. With one relaxation time, the current's spin polarisation is 61%, in favour of the majority spin.", "In this method it has few carriers, whose number rests on a slight overlap of the bands, so these figures are only rough.", "The remaining notes are on the crystal's structure and ground state.", "The magnetic order is undecided, since the lowest states are too close to rank with confidence.", "Spin–orbit coupling takes the ground state's density of states at the Fermi level from 0.20 to 0.24 per eV per atom."]}, "run_times": {"this_property": ["r²SCAN+rVV10 single point with band energies, 9 runs (15 atoms, 320 k-points, spin-polarised): from 1.7 min (bands at 69 k-points) to 3.4 min (bands at 320 k-points) on 16 vCPUs (AMD EPYC), summing to 25 min.", "BoltzTraP2, band interpolation and Boltzmann transport, 4 runs (15 atoms): from 3 s (9 bands, 69 irreducible k-points) to 10 s (11 bands, 1,472 irreducible k-points) on 4 vCPUs (Intel Xeon), summing to 20 s.", "Together these used 6.6 vCPU-hours."]}}